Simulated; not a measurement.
{"material": "I4/mmm Pt₂Si(100) on P4₃2₁2 Cu₂S(101)", "family": "metals on semiconductors and insulators", "design": {"substrate": "Cu2S", "film": "Pt2Si", "fit": 1}, "method": "One abrupt interface between two stoichiometric slabs in vacuum, at 0 K, with the film strained to the substrate. Indices are on the axes of each space group's standard setting. Each crystal was relaxed beforehand in r²SCAN+rVV10 in VASP. The learned potential PET-MAD ranked its faces and endings, and with D3 chose the arrangement, and but for magnetic metals and some other magnets set the film's thinning and inner displacements and each slab's far face, which DFT holds as they are. r²SCAN+rVV10 in our DFT code (PAW, 480 eV, dipole correction) relaxed up to 6 Å on each side of the interface, and the same atoms of each slab alone, for up to three pairs of endings. The values are those of the pair with the highest work of separation less the cost of its two cuts, which is the potential's less what the bare slabs gain in DFT. Band edges are those of the unstrained bulk crystals in HSE06, plus any spin–orbit shift from r²SCAN in VASP, lined up by the atoms' potentials in each slab's middle, and followed to the interface along any field there.", "check_against_measurements": {"summary": "The barriers were compared with published measurements on 249 pairs, whatever face was measured and with a pair's two barriers related by its measured gap, and were 0.45 eV off for electrons and 0.53 for holes (root mean square), with the largest misses on wide gaps. Their differences between two substrates under one metal beat predicting none, though for electrons only narrowly without the gaps of over 5 eV, but those between two metals on one substrate didn't: they were 0.44 eV off against 0.38, though 70% of those measured at 0.2 eV or more had the right sign. The works were compared with those of 62 pairs, mostly from liquid drops on ceramics or glass and then raised by 28% (the median by which the solid metals' calculated surface energies exceed their liquids' measured surface tensions), and were 0.76 J/m² too high on average, most of all on nitrides, SiC and diamond, and their differences were worse than predicting none (1.04 against 0.54 J/m²). The dipole is unchecked. Where two metals' barriers were calculated to differ by 0.65 eV or more, the measured difference was typically a third of that, so a ranking of metals is the calculation's, and may not hold in real contacts. The 25 electron barriers that were calculated at 0.6 eV or less, with 1.5 eV or more for holes, were 0.5 eV too low on average. About a fifth of the library was added after this comparison: most of its magnets, ordered alloys and semimetals, every crystal of over 24 atoms, and those with Pr, Nd or a noble gas. Eleven electron barriers with those metals, seven of them Cr's, were then 0.77 eV off, or 0.43 without Cr on BN, which was 2.2 eV too low. Three more were stopped unfinished.", "properties": {"electron barrier": {"bar": "missed, with an error in a change of substrate of 0.63 eV, against a bar of 0.40 and 1.31 for predicting no change", "least_change_taken_as_resolved": "0.65 eV"}, "hole barrier": {"bar": "missed, with an error in a change of substrate of 0.80 eV, against a bar of 0.40 and 1.71 for predicting no change", "least_change_taken_as_resolved": "0.8 eV"}}, "failed": {"a barrier's change between two metals on one substrate": "an error of 0.44 eV, against a bar of 0.40 and 0.38 for predicting no change", "work of separation": "an error in a change of 1.04 J/m², against a bar of 0.45 and 0.54 for predicting no change"}}, "known_limit": "Against measurements of liquid metals on crystals with a gap, this method's works of separation did worse than predicting no change. They are those of ideal, clean faces, and can be many times the measured ones, above all on diamond, SiC and nitrides.", "warnings": ["Nothing tests how far the two crystals would react in time, or whether this interface could be grown. Other faces, endings or oxygen contents can give very different values."], "caution": "Some of these results are doubtful; see the notes after them.", "substrate": {"formula": "Cu2S", "space_group": "P4_32_12", "lattice_lengths_A": [3.968, 3.968, 11.116], "face": "(101)", "cells_in_the_ending": 1, "outer_planes_before_relaxing": "Cu, S at 0.9 Å, Cu at 1.2 Å, Cu₂ at 1.6 Å", "on_the_relaxed_bare_face": "each element's outermost atom lies at a depth of 0.0 Å for S and 0.4 Å for Cu", "hse06_gap_eV": 1.32, "r2scan_rvv10_gap_without_spin_orbit_coupling_eV": 0.51, "spin_orbit_coupling_included": true, "bare_ionisation_energy_eV": 5.53, "bare_electron_affinity_eV": 4.22}, "film": {"formula": "Pt2Si", "space_group": "I4/mmm", "lattice_lengths_A": [3.938, 3.938, 5.954], "face": "(100)", "cells_in_the_ending": 1, "outer_planes_before_relaxing": "Pt₂Si, Pt₂Si at 2.0 Å", "on_the_relaxed_bare_face": "each element's outermost atom lies at a depth of 0.0 Å for Si and 0.2 Å for Pt", "note": "The lattice lengths are the unstrained crystal's, and the bare levels the strained film's.", "bare_work_function_eV": 5.33}, "fit": "2 cells of Pt₂Si(100) on 1 of Cu₂S(101), with [010] along [010], in 46.8 Å² and 108 atoms; the film is strained by +0.8% and −0.9% in the plane and +0.2% along its normal", "values": {"electron_barrier_eV": 0.71, "hole_barrier_eV": 0.6, "work_of_separation_J_per_m2": 1.75, "shortest_distance_across_A": 2.39, "interface_dipole_eV": 0.4}, "standard_errors": {"electron_barrier_eV": 0.2, "hole_barrier_eV": 0.2, "interface_dipole_eV": 0.2}, "definitions": {"electron_barrier_eV": "The substrate's conduction edge less the Fermi level.", "hole_barrier_eV": "The Fermi level less the substrate's valence edge.", "work_of_separation_J_per_m2": "The energy to part the interface into two relaxed slabs, with the film still strained.", "shortest_distance_across_A": "The shortest distance between an atom of the substrate and one of the film.", "interface_dipole_eV": "How far joining raises the film's levels against the substrate's, from where a common vacuum level puts them.", "standard_errors": "Rough allowances for tied endings, a field in a slab, charge in r²SCAN's bands or a semimetal's gap on the k-mesh. They aren't statistical, and leave out the method's own error."}, "search": ["the learned potential PET-MAD, with D3's dispersion, relaxed 32 placings, and has a work of separation of 1.90 J/m² for this one", "Cu₂S ends, before relaxing and in one cell of its face, in Cu, S at 0.9 Å, Cu at 1.2 Å, Cu₂ at 1.6 Å", "Pt₂Si ends, before relaxing and in one cell of its face, in Pt₂Si, Pt₂Si at 2.0 Å"], "other_endings": [], "bonding": "shortest distance across 2.39 Å (Si–Cu, the film's atom first); contacts within 1.17 times their covalent radii and 0.7 Å of both atoms' shortest: Si–Cu 8.5 per nm² at 2.39–2.58 Å, Pt–S 4.3 per nm² at 2.50–2.51 Å, Pt–Cu 25.6 per nm² at 2.55–3.10 Å", "structure": {"cell_A": [[3.968, 0.0, 0.0], [0.0, 11.803, 0.0], [0.0, 0.0, 46.08]], "symbols": "Cu S Cu Cu Cu S S Cu Cu Cu S Cu Cu S Cu Cu Cu S S Cu Cu Cu S Cu Cu S Cu Cu Cu S S Cu Cu Cu S Cu Cu S Cu Cu Cu S S Cu Cu Cu S Cu Cu S Cu Cu Cu S S Cu Cu Cu S Cu Cu S Cu Cu Cu S S Cu Cu Cu S Cu Pt Pt Si Pt Pt Si Pt Pt Si Pt Pt Si Pt Pt Si Pt Pt Si Pt Pt Si Pt Pt Si Pt Pt Si Pt Pt Si Pt Pt Si Pt Pt Si", "substrate_atoms": 72, "positions_from_the_learned_potential_A": [[0.33, 9.28, 6.95], [2.31, 8.39, 6.56], [2.37, 1.16, 7.86], [2.31, 10.47, 7.73], [3.38, 7.19, 8.0], [0.28, 11.8, 7.54], [1.91, 3.26, 8.33], [3.88, 4.15, 8.82], [1.49, 8.33, 9.09], [0.45, 1.54, 9.39], [0.52, 6.28, 9.6], [0.3, 10.56, 9.48], [2.54, 5.67, 10.45], [2.29, 9.86, 10.55], [2.27, 3.01, 10.55], [3.64, 8.0, 10.95], [1.63, 0.18, 11.25], [3.65, 1.33, 11.5], [1.97, 4.51, 12.32], [0.01, 5.6, 12.64], [1.33, 9.55, 12.64], [0.65, 2.77, 12.95], [0.01, 7.8, 13.26], [3.96, 11.73, 13.28], [1.98, 7.15, 14.19], [1.99, 11.09, 14.21], [2.64, 4.32, 14.51], [3.32, 9.34, 14.83], [1.99, 1.48, 14.83], [3.96, 2.57, 15.14], [1.97, 5.85, 16.06], [1.33, 10.88, 16.37], [0.01, 6.94, 16.37], [0.65, 4.1, 16.69], [0.01, 9.13, 16.99], [3.96, 1.27, 17.01], [1.98, 8.49, 17.93], [1.99, 0.62, 17.95], [2.64, 5.65, 18.25], [1.99, 2.81, 18.57], [3.32, 10.67, 18.57], [3.96, 3.9, 18.88], [1.97, 7.18, 19.8], [0.01, 8.27, 20.11], [1.33, 0.41, 20.11], [0.65, 5.43, 20.42], [0.01, 10.47, 20.73], [3.96, 2.6, 20.75], [1.98, 9.82, 21.66], [1.99, 1.95, 21.68], [2.64, 6.99, 21.99], [1.99, 4.15, 22.3], [3.32, 0.2, 22.3], [3.96, 5.24, 22.62], [2.01, 8.6, 23.48], [0.04, 9.23, 24.4], [1.67, 2.08, 23.99], [0.76, 6.81, 24.01], [0.42, 0.16, 24.26], [0.64, 4.39, 24.83], [2.32, 11.11, 25.0], [2.6, 3.5, 25.53], [2.69, 7.41, 26.43], [3.5, 1.46, 25.84], [3.55, 4.85, 27.43], [0.71, 6.38, 26.23], [3.2, 9.67, 26.54], [2.17, 2.81, 27.65], [1.23, 9.24, 27.58], [2.28, 7.04, 28.84], [0.57, 1.11, 27.85], [2.41, 11.55, 27.72], [2.31, 2.54, 39.43], [2.31, 11.55, 39.44], [0.32, 1.15, 39.52], [0.32, 11.46, 37.5], [0.32, 2.64, 37.5], [2.31, 4.1, 37.61], [2.31, 2.63, 35.56], [2.31, 11.47, 35.55], [0.33, 1.15, 35.56], [0.33, 11.53, 33.55], [0.33, 2.57, 33.52], [2.31, 4.03, 33.59], [2.31, 2.64, 31.51], [2.32, 11.52, 31.58], [0.33, 1.18, 31.37], [0.34, 11.21, 29.59], [0.29, 2.91, 29.46], [2.28, 4.29, 29.57], [2.31, 8.44, 39.43], [2.31, 5.65, 39.44], [0.32, 7.05, 39.52], [0.32, 5.55, 37.5], [0.32, 8.54, 37.5], [2.31, 10.0, 37.61], [2.31, 8.53, 35.56], [2.31, 5.57, 35.55], [0.33, 7.05, 35.56], [0.31, 5.49, 33.65], [0.33, 8.6, 33.66], [2.31, 10.06, 33.59], [2.31, 8.49, 31.77], [2.29, 5.56, 31.73], [0.31, 7.03, 31.79], [0.31, 5.65, 29.78], [0.29, 8.43, 29.82], [2.32, 9.84, 29.71]], "relaxed_positions_A": [[0.33, 9.28, 6.95], [2.31, 8.39, 6.56], [2.37, 1.16, 7.86], [2.31, 10.47, 7.73], [3.38, 7.19, 8.0], [0.28, 11.8, 7.54], [1.91, 3.26, 8.33], [3.88, 4.15, 8.82], [1.49, 8.33, 9.09], [0.45, 1.54, 9.39], [0.52, 6.28, 9.6], [0.3, 10.56, 9.48], [2.54, 5.67, 10.45], [2.29, 9.86, 10.55], [2.27, 3.01, 10.55], [3.64, 8.0, 10.95], [1.63, 0.18, 11.25], [3.65, 1.33, 11.5], [1.97, 4.51, 12.32], [0.01, 5.6, 12.64], [1.33, 9.55, 12.64], [0.65, 2.77, 12.95], [0.01, 7.8, 13.26], [3.96, 11.73, 13.28], [1.98, 7.15, 14.19], [1.99, 11.09, 14.21], [2.64, 4.32, 14.51], [3.32, 9.34, 14.83], [1.99, 1.48, 14.83], [3.96, 2.57, 15.14], [1.97, 5.85, 16.06], [1.33, 10.88, 16.37], [0.01, 6.94, 16.37], [0.65, 4.1, 16.69], [0.01, 9.13, 16.99], [3.96, 1.27, 17.01], [1.98, 8.49, 17.93], [1.99, 0.62, 17.95], [2.64, 5.65, 18.25], [1.99, 2.81, 18.57], [3.32, 10.67, 18.57], [3.96, 3.9, 18.88], [1.97, 7.18, 19.8], [0.01, 8.27, 20.11], [1.33, 0.41, 20.11], [0.65, 5.43, 20.42], [0.01, 10.47, 20.73], [3.96, 2.6, 20.75], [1.98, 9.82, 21.66], [1.99, 1.95, 21.68], [2.64, 6.99, 21.99], [1.99, 4.15, 22.3], [3.32, 0.2, 22.3], [3.96, 5.24, 22.62], [2.04, 8.61, 23.48], [0.08, 9.33, 24.36], [1.67, 2.08, 24.01], [0.78, 6.84, 23.99], [0.43, 0.11, 24.25], [0.67, 4.37, 24.8], [2.34, 11.09, 25.03], [2.62, 3.49, 25.58], [2.65, 7.35, 26.47], [3.53, 1.47, 25.76], [3.39, 4.97, 27.5], [0.69, 6.33, 26.19], [3.23, 9.6, 26.54], [2.2, 2.8, 27.7], [1.27, 9.22, 27.6], [2.29, 7.05, 28.9], [0.63, 1.07, 27.78], [2.46, 11.51, 27.74], [2.31, 2.55, 39.5], [2.31, 11.56, 39.5], [0.33, 1.15, 39.59], [0.33, 11.46, 37.56], [0.33, 2.65, 37.56], [2.31, 4.11, 37.68], [2.31, 2.63, 35.62], [2.31, 11.48, 35.62], [0.33, 1.15, 35.63], [0.33, 11.53, 33.62], [0.33, 2.6, 33.6], [2.31, 4.06, 33.64], [2.31, 2.65, 31.58], [2.32, 11.5, 31.65], [0.33, 1.18, 31.5], [0.34, 11.28, 29.68], [0.3, 2.82, 29.55], [2.3, 4.24, 29.61], [2.31, 8.45, 39.5], [2.31, 5.66, 39.5], [0.33, 7.06, 39.59], [0.33, 5.56, 37.56], [0.33, 8.55, 37.56], [2.31, 10.01, 37.68], [2.31, 8.54, 35.62], [2.31, 5.58, 35.62], [0.33, 7.06, 35.63], [0.32, 5.54, 33.69], [0.33, 8.57, 33.7], [2.32, 10.05, 33.66], [2.31, 8.51, 31.79], [2.3, 5.58, 31.74], [0.32, 7.05, 31.8], [0.34, 5.61, 29.81], [0.29, 8.47, 29.84], [2.31, 9.88, 29.73]], "largest_force_eV_per_A": 0.049}, "notes_on_the_results": {"warnings": ["The Fermi level has reached r²SCAN's own valence band, whose carriers hold it back, so the barriers are less sure. The edges are read just behind the relaxed atoms.", "The joined cell has rearranged, moving an atom of Cu in Cu₂S by 2.2 Å, and another search could end elsewhere.", "The crystals have begun to react or mix, and the values include that. These atoms have lost at least half of their shortest bonds to their own crystal, and are bonded to the other: 1 Cu of Cu₂S (from S to Pt).", "Alone, the slab of Cu₂S has rearranged, moving an atom of Cu by 1.2 Å. Its bare levels are that slab's, and the work is measured against it.", "In the joined cell, through much of the slab of Cu₂S, some distances between neighbours have changed by about 0.5 Å beyond any strain, so it may no longer have the structure that is named."]}, "run_times": ["structure search with the learned potential PET-MAD and D3 (108 atoms): 233 s on 16 vCPUs (AMD EPYC).", "r²SCAN+rVV10 potentials and edges of a bulk crystal in our DFT code (12 atoms): 11 s on 16 vCPUs (Intel Xeon).", "HSE06 band edges of a bulk crystal in our DFT code (12 atoms): 13 s on 16 vCPUs (AMD EPYC).", "r²SCAN+rVV10 relaxation of a slab in our DFT code, 3 runs (36 to 108 atoms): 50 to 336 s each on 16 vCPUs (AMD EPYC, Intel Xeon).", "r²SCAN+rVV10 single point of a slab in our DFT code, 3 runs (36 to 108 atoms): 41 to 502 s each on 16 vCPUs (Intel Xeon)."]}